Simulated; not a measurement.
{"formula": "Ra2YOsO6", "space_group": "Fm-3m", "property": "magnetic ground state among collinear orders", "method": {"name": "r²SCAN", "program": "dft", "known_error": "On insulators without a U in our tests, it told rightly whether a magnet has a net moment or is an antiferromagnet in 124 of 135, missed measured ordered moments by 0.4 μB on average, and gave an order to 9 of 22 that really have none."}, "notes": ["The moments are spins alone, and a site's is that within a sphere whose radius is about 0.4 of its atom's shortest bond. That holds only a third to three quarters of a 4d or 5d ion's spin.", "The values with spin–orbit coupling rest on a further run, with no atom moved and the spins started along c. All the others leave it out.", "Nearly all the compounds of Ra from which the hull is built are copies of like elements' compounds, so a missing competing phase is likelier than usual.", "The magnetic orders were compared without spin–orbit coupling, which is strong on Os, and can change which is lowest."], "caution": "Some of these results are doubtful; see the notes after them.", "values": {"magnetic_order": "antiferromagnetic", "kind_of_order_is_decided_in_this_method": true, "net_moment_μB_per_formula_unit": 0.0, "site_moments_μB": {"Os": [1.35, -1.35], "O": [0.11, -0.11]}, "with_spin_orbit": {"sizes_of_spin_moments_μB": {"Os": 1.3}}, "without_it_on_the_same_k_points": {"sizes_of_spin_moments_μB": {"Os": 1.35}}, "list_of_orders": [{"order": "the ground state's order (spins opposed in 2/3 of the Os–Os pairs at 5.98 Å)", "energy_meV_per_magnetic_atom": -62}, {"order": "spins opposed in half of the Os–Os pairs at 5.98 Å", "energy_meV_per_magnetic_atom": -49}, {"order": "parallel spins", "energy_meV_per_magnetic_atom": 0}, {"order": "no moments", "energy_meV_per_magnetic_atom": 783}]}, "structure": {"cell": {"a": 8.456}, "sites": [["Ra", "8c", 0.25, 0.25, 0.25], ["Y", "4a", 0, 0, 0], ["Os", "4b", 0.5, 0.5, 0.5], ["O", "24e", 0.266, 0, 0]], "relaxed_in": "r²SCAN", "starting_structure": "a guess, made by putting other elements into another crystal's structure, with its cell estimated from like compounds, by learned potentials and a fit to DFT's volumes"}, "ground_state": {"method": "r²SCAN", "program": "dft", "energy_above_hull_meV_per_atom": 0}, "notes_on_the_results": {"notes": ["By their coarse meshes of k-points, the list's energies can be several meV off.", "Spins are opposed in 2/3 of the Os–Os pairs at 5.98 Å and in none at 8.46 Å. The spins form alternating (100) layers, 4.2 Å apart.", "This is the lowest state found from four collinear starts. The list's distances and energies, per Os, are from rougher runs with fewer k-points, on the structure relaxed from parallel spins. With the two compared states relaxed and with the full k-points, this state lies 62 meV per Os below parallel spins. In the list, the state at +783 is a metal.", "Without a U, the gap in r²SCAN of a compound with moments on an open d shell can be several times too narrow."]}}